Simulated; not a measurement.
{"reaction": "ReCl5 + Si2Cl6 → Re(SiCl3)Cl4 + SiCl4", "what": "Silylation in the gas: Cl on Re changes places with SiCl3 on the Si of Si2Cl6.", "about": "One reaction of two uncharged molecules in the gas. The first is a precursor for atomic layer or chemical vapour deposition, a fragment of one or the product of its earlier exchanges, and the other a co-reactant, etchant, by-product or radical that it may meet. Such reactions run where doses overlap, and are only analogues of those on a surface. The reaction was listed by rule, so the same pair may react faster in another way, and its molecules may never have been made. Each is taken as a monomer, though some, such as BH3 and many of Al's, dimerise. Formulas show which atoms are joined, and no multiple bonds.", "method": {"program": "PySCF 2.15.1, in Gaussian basis sets with density fitting. Elements beyond Kr have scalar-relativistic core potentials, and lighter ones no relativity.", "search": "The learned potential OrbMol-v2 searched each molecule's shapes, conformers and spins. It sought the path from random guesses with the bonds half made, and by drawing the free molecules together, and followed each saddle down on both sides. Isomers of one complex are taken to interconvert freely.", "structures": "The lowest few forms of each molecule and the lowest path's saddles were relaxed in ωB97X-D3(BJ), in def2-TZVP with def2-SVP on C and H. So were that path's intermediates, and the reactants' complex and the deepest one where the potential binds them by over 34 kJ/mol, in one whole spin. That functional also gave the harmonic vibrations (by finite differences), the dipoles, the Mayer bond orders and the Hirshfeld charges, whose free atoms are spherical, spin-restricted Hartree–Fock ones.", "energies": "Single points on those structures in def2-TZVPD, with no counterpoise correction. ωB97M-V is the main method, and each molecule has the spin that is lowest in it. Open shells are unrestricted, and so is a singlet saddle, pair's complex or molecule with a partly filled d shell, where ωB97X-D3(BJ) finds that lower. Those states were tested for stability only in that functional, from which the others start. The d⁰ molecules of Cr, Ru and Os were tested too, unless a doubt says otherwise, but are taken as open shells only where all four functionals prefer that by 8 kJ/mol or more, since exact exchange favours it. Other singlet molecules are restricted and untested. r²SCAN has no exact exchange, and usually puts barriers too low. Spin–orbit coupling is left out, but for the levels of free O, OH and halogen atoms, which are from separate first-order PBE0 runs in our DFT code.", "CCSD(T)": "On restricted Hartree–Fock orbitals with a frozen core, in def2-TZVPP, plus MP2's change on going to def2-QZVPP. It isn't extrapolated to a complete basis. Transition metals' outer s and p shells, and the d shells of Ga to Br and In to I, are correlated in these valence bases with no counterpoise correction, which overbinds their saddles and complexes (by up to 26 kJ/mol, or 39%, in a few tests in MP2).", "thermal_terms": "Ideal gases at 1 bar, of rigid rotors with unscaled harmonic vibrations, each in one conformer. The entropy of modes under about 100 cm⁻¹ is damped by Grimme's formula. All the methods share these terms."}, "known_errors": ["Against measurements on small molecules, ωB97M-V missed three of our five marks. Its reaction enthalpies are off by 7 kJ/mol on average (8%) in 27 cases with no transition metal, which passed, and by 20 (24%) in 14 with one, which missed. Its 16 rates of abstraction are off threefold on average, which passed. Its 12 other rates are off twentyfold, and their changes between like cases by 106%, which missed. The worst are its only two of transition metals: Ti(NMe2)4 with NH3 is ten million times too slow, for no known reason, and Fe(CO)4 with H2, which changes spin, 20,000 times too fast. Its 20 activation energies are off by 7 kJ/mol (42%), which missed. In that order CCSD(T), which lacks that Ti case, is off by 6%, 16%, elevenfold, eightfold and 21%. Four more cases have no calculated rate. Nearly all the rates are of silanes and germanes, and none is of Mo, W, Ru, Rh or Ir, nor of an exchange between centres, a silylation, an addition to an oxo or a transfer of O.", "In 47 random cases with a rate, most of them small, a separate search from other random starts gave one over ten times higher in 1 (2%), by 300,000 times, and over ten times lower in 2.", "DFT refines only the potential's lowest saddle for a stage, unless that fails. "], "molecules": {"ReCl5": {"spin": "triplet", "other_spins_over_it_kJ_mol": {"singlet, as one determinant that mixes spins (⟨S²⟩ is 1.00 in ωB97M-V), so the pure spin's gap can be twice this": {"ωB97M-V": 32.3, "PW6B95-D3(BJ)": 27.5, "PBE0-D3(BJ)": 29.9, "r²SCAN-D4": 32.7}}, "reacting_bonds": ["Re–Cl 2.29 Å, order 1.04"], "charges_e": ["Re +0.46"], "dipole_D": 0.01, "symmetry_number": 6}, "Si2Cl6": {"spin": "singlet", "reacting_bonds": ["Si–Si 2.31 Å, order 0.90"], "charges_e": ["Si +0.24"], "dipole_D": 0.0, "symmetry_number": 6}, "Re(SiCl3)Cl4": {"spin": "triplet", "other_spins_over_it_kJ_mol": {"singlet, as one determinant that mixes spins (⟨S²⟩ is 0.96 in ωB97M-V), so the pure spin's gap can be twice this": {"ωB97M-V": 31.0, "PW6B95-D3(BJ)": 26.1, "PBE0-D3(BJ)": 29.0, "r²SCAN-D4": 31.8}}, "reacting_bonds": ["Re–Si 2.43 Å, order 0.90"], "charges_e": ["Re +0.31"], "dipole_D": 2.07, "symmetry_number": 1}, "SiCl4": {"spin": "singlet", "reacting_bonds": ["Si–Cl 2.02 Å, order 1.25"], "charges_e": ["Si +0.34"], "dipole_D": 0.01, "symmetry_number": 12}}, "reaction_enthalpy_at_298_K_kJ_mol": {"ωB97M-V": -53.0, "PW6B95-D3(BJ)": -46.6, "PBE0-D3(BJ)": -36.9, "r²SCAN-D4": -32.0, "CCSD(T)": -45.5, "range": "21.0 kJ/mol, 49% of their mean size", "signs": "agree"}, "of_which_zero_point_kJ_mol": 0.5, "reaction_entropy_at_298_K_J_mol_K": -0.8, "ωB97M-V_reaction_free_energy_at_1_bar_kJ_mol": {"100 °C": -52.9, "200 °C": -53.3, "300 °C": -53.7, "400 °C": -54.2}, "paths": [{"whole_spin": "triplet", "tries": 240, "path": "The lowest found, which DFT didn't confirm whole, so it has no rate. A lower one may exist.", "stages": [{"saddle_between": "an intermediate that of the reacting bonds has only the old Re–Cl and the new Si–Cl and the products' complex, by descents in DFT", "imaginary_mode_cm-1": "79i", "enthalpy_over_the_free_reactants_at_298_K_kJ_mol": {"ωB97M-V": 40.3, "PW6B95-D3(BJ)": 46.4, "PBE0-D3(BJ)": 53.4, "r²SCAN-D4": 65.6, "range": "25.3 kJ/mol, 49% of their mean size", "signs": "agree"}, "of_which_zero_point_kJ_mol": 1.5, "entropy_at_298_K_J_mol_K": -180.3, "parting": ["Re–Cl 2.72 Å, order 0.29", "Si–Si 4.10 Å, order 0.00"], "forming": ["Re–Si 3.25 Å, order 0.12", "Si–Cl 2.07 Å, order 1.04"], "other_bonds_between_the_two": ["Re–Cl 2.65 Å, order 0.32"], "charge_on_the_first_reactants_atoms_e": -0.32, "spin_on_them": 2.8, "structure_Å": "Re 0.00 0.00 0.00; Cl -0.29 1.14 2.02; Cl -1.94 -1.11 0.11; Cl 2.34 1.33 -0.39; Cl 0.87 -1.18 -1.76; Cl -0.81 1.68 -1.25; Cl 4.05 -1.37 1.76; Si 2.19 -0.73 2.29; Cl 1.99 -0.77 4.30; Cl 0.81 -2.06 1.45; Si 2.57 3.05 0.74; Cl 0.94 4.19 0.63; Cl 3.01 2.53 2.63; Cl 4.15 3.98 -0.08"}], "lowest_complexes_found": [{"what": "the products' complex", "enthalpy_over_the_free_reactants_at_298_K_kJ_mol": {"ωB97M-V": -71.2, "PW6B95-D3(BJ)": -69.0, "PBE0-D3(BJ)": -56.2, "r²SCAN-D4": -45.4, "range": "25.8 kJ/mol, 43% of their mean size", "signs": "agree"}, "entropy_at_298_K_J_mol_K": -159.5, "parting": ["Re–Cl 4.07 Å, order 0.00", "Si–Si 4.71 Å, order 0.00"], "forming": ["Re–Si 2.43 Å, order 0.89", "Si–Cl 2.03 Å, order 1.18"], "other_bonds_between_the_two": ["Re–Cl 2.73 Å, order 0.31"], "charge_on_the_first_reactants_atoms_e": -0.23, "spin_on_them": 2.02}, {"what": "the reactants' complex", "enthalpy_over_the_free_reactants_at_298_K_kJ_mol": {"ωB97M-V": -18.0, "PW6B95-D3(BJ)": -22.4, "PBE0-D3(BJ)": -19.6, "r²SCAN-D4": -13.7, "range": "8.7 kJ/mol, 47% of their mean size", "signs": "agree"}, "entropy_at_298_K_J_mol_K": -155.8, "parting": ["Re–Cl 2.20 Å, order 1.22", "Si–Si 2.31 Å, order 0.90"], "forming": ["Re–Si 5.23 Å, order 0.00", "Si–Cl 4.29 Å, order 0.00"], "charge_on_the_first_reactants_atoms_e": 0.0, "spin_on_them": 2.0}]}], "doubts": ["An open 5d shell has strong spin–orbit coupling, which is left out, and can move these energies by tens of kJ/mol.", "Some of these results are doubtful; see the notes after them."], "notes_on_the_results": {"doubts": ["The triplet saddle mixes spins (⟨S²⟩ is 2.93 in ωB97M-V, for 2), so one determinant describes it poorly, and nothing was projected out.", "DFT didn't confirm the potential's lowest saddle for a stage of the triplet path, so the one given is from its next, which was up to 39 kJ/mol higher.", "In DFT the triplet path stops at an intermediate, and the rest of the way wasn't followed, so a higher saddle may have been missed.", "In the product an atom bridges the metal and a Si (Si–Cl 2.07 Å, order 1.06), which its formula doesn't show."]}, "run_times": ["search over shapes, conformers and spins, with the learned potential OrbMol-v2, 4 runs (5 to 9 atoms): 10 to 70 s each on 4 vCPUs (AMD EPYC, Intel Xeon).", "ωB97X-D3(BJ) relaxations and vibrations, and single points in four functionals, in PySCF, 2 runs (6 to 9 atoms): 3,505 to 5,826 s each on 16 vCPUs (AMD EPYC).", "ωB97X-D3(BJ) relaxations and vibrations, and single points in four functionals, in PySCF, 2 runs (5 to 8 atoms): 105 to 576 s each on 8 vCPUs (AMD EPYC).", "search for a reaction's path, with the learned potential OrbMol-v2, 2 runs (14 atoms): 430 to 671 s each on 16 vCPUs (AMD EPYC).", "ωB97X-D3(BJ) saddle search and vibrations, and single points in four functionals, in PySCF (14 atoms): 49,328 s on 32 vCPUs (AMD EPYC).", "a repeat in ωB97X-V in PySCF, with no result as it passed its time limit: 60,004 s on 32 vCPUs (Intel Xeon).", "ωB97X-D3(BJ) relaxation of a complex, its vibrations, and single points in four functionals, in PySCF, 2 runs (14 atoms): 8,918 to 16,211 s each on 32 vCPUs (AMD EPYC, Intel Xeon).", "CCSD(T) in a triple-zeta basis, and MP2 in that and a quadruple-zeta one, in PySCF, 2 runs (6 to 8 atoms): 1,452 to 4,475 s each on 16 vCPUs (AMD EPYC).", "CCSD(T) in a triple-zeta basis, and MP2 in that and a quadruple-zeta one, in PySCF (9 atoms): 19,203 s on 32 vCPUs (AMD EPYC).", "CCSD(T) in a triple-zeta basis, and MP2 in that and a quadruple-zeta one, in PySCF (5 atoms): 164 s on 8 vCPUs (AMD EPYC)."]}